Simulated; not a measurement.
{"property": "how strain changes a point defect's energies", "host": "zinc-blende GaP", "formula": "GaP", "defect": "Cd on a site of Ga paired with Te on a site of P", "symbol": "Cd_Ga–Te_P", "method": "Plane-wave PAW DFT, in a supercell of 256 sites with one k-point away from Γ, Gaussian smearing of 0.01 eV and no symmetry, at 0 K and without vibrations, dispersion or spin–orbit coupling. Each charge starts from its own lowest site, structure and spin, which a search of many sites, rebonded shapes and random moves had found in r²SCAN and HSE06, without strain and with an older build. HSE06 relaxed the atoms to 0.005 eV/Å without strain, and to 0.01 at each strain of the series. DD-r²SCAN and r²SCAN each moved the atoms again, without strain. Each method has its own lattice and elastic constants, and its cutoff's middle is 390 eV in HSE06, 450 eV in DD-r²SCAN and 450 eV in r²SCAN. DD-r²SCAN is a dielectric-dependent global hybrid on r²SCAN, whose 10.7% of exact exchange is the inverse of r²SCAN's optical permittivity. G₀W₀ gives only the slope of the host's gap, on r²SCAN's orbitals and lattice and among 6×6×6 k-points. Each relaxed cell was searched for lower electronic states. A strained one starts from the unstrained structure and magnetic order, so another form may come lower under strain. Dipoles come from the stress less the perfect supercell's, averaged over the defect's own symmetry.", "known_error": "Against measurements, and as a share of their mean size, HSE06 missed the volumes of 12 dopants in Si, Ge, GaAs and diamond by 20% on average, the pressure shifts of 16 levels in Si, Ge, GaAs and InP by 19%, and the traceless dipoles of 6 defects in Si and diamond by 26%, with every clear sign right. Most of those levels' shifts are largely the band's own. No other host was checked, and so no oxide or nitride.", "definitions": "Strain and stress are positive in tension. The conventional cell's a lies along x and its b in the plane of x and y, and tensors are listed as xx, yy, zz, yz, xz and xy. The elastic dipole is minus the formation energy's slope in the strain, with the atoms' chemical potentials fixed. The relaxation volume is that energy's slope in the pressure, where 1 Å³ is 6.24 meV/GPa. It's the crystal's change of volume at a fixed number of sites. An atom's listed neighbours are only its nearest, and may leave out bonds that are over about a tenth longer. Under biaxial strain the crystal is a film on the named plane with a free face, and under uniaxial stress a bar along the named direction with free sides, both by linear elasticity. Slopes are for the printed orientation under each equivalent plane or direction. The series takes at each sign the one that lowers the energy most, as if the defect could turn.", "notes": [], "host_crystal": {"space_group": "F-43m", "a_b_c_Å": {"HSE06": [5.465, 5.465, 5.465], "DD-r²SCAN": [5.444, 5.444, 5.444], "r²SCAN": [5.452, 5.452, 5.452]}, "volume_per_atom_Å3": {"HSE06": 20.4, "DD-r²SCAN": 20.17, "r²SCAN": 20.26}, "bulk_modulus_GPa": {"HSE06": 88, "DD-r²SCAN": 91, "r²SCAN": 88}, "elastic_constants_in_HSE06_GPa": {"C11": 142, "C12": 61, "C44": 72}, "band_gap_eV": {"HSE06": 2.27, "DD-r²SCAN": 2.35, "r²SCAN": 1.85}, "gap_under_pressure_meV_per_GPa": {"HSE06": -20.1, "DD-r²SCAN": -17.8, "r²SCAN": -19.1, "G₀W₀": -13.3}}, "states": [{"charge": 0, "net_spin_μB": 0, "structure_in_HSE06": {"point_group_within_0.04_Å": "3m", "in_words": "One Cd has 3 P at 2.47 Å and 1 Te at 2.79 Å, and lies 0.34 Å from a site of Ga, which in the perfect crystal has 4 neighbours at a mean 2.37 Å. One Te has 3 Ga at 2.61 Å and 1 Cd at 2.79 Å, and lies on a site of P, which in the perfect crystal has 4 neighbours at a mean 2.37 Å.", "nearest_atoms_Å": ["Cd -0.80 0.81 -0.80", "Te 0.80 -0.81 0.80", "P -2.09 -0.87 -2.08", "P 0.87 2.09 -2.09", "P -2.09 2.09 0.87", "Ga -0.75 -2.29 2.29", "Ga 2.28 0.75 2.28", "Ga 2.29 -2.29 -0.75"]}, "Bader_charges_and_volumes_in_HSE06": "Cd +0.57 e and 20.3 Å³; Te -0.60 e and 34.8 Å³; the perfect host's Ga +0.97 e and 14.6 Å³; the perfect host's P -0.97 e and 26.2 Å³", "elastic_dipole_eV": {"HSE06": [12.8, 12.8, 12.8, 0.8, -0.8, 0.8], "DD-r²SCAN": [13.2, 13.2, 13.2, 0.8, -0.8, 0.8], "r²SCAN": [13.0, 13.0, 13.0, 0.8, -0.8, 0.8]}, "relaxation_volume_Å3": {"HSE06": 23.3, "DD-r²SCAN": 23.4, "r²SCAN": 23.7}, "slopes_of_the_formation_energy": {"meV_per_%_of_biaxial_strain": {"(0 0 1), (0 1 0), (1 0 0)": {"HSE06": -146, "DD-r²SCAN": -152, "r²SCAN": -149}}, "meV_per_%_of_strain_under_uniaxial_stress": {"[1 1 0], [1 0 -1], [0 1 1]": {"HSE06": -79, "DD-r²SCAN": -83, "r²SCAN": -81}, "[1 -1 0], [0 1 -1], [1 0 1]": {"HSE06": -63, "DD-r²SCAN": -66, "r²SCAN": -65}}}}], "agreement_of_the_methods": "Each of the defect's volumes and slopes has 3 methods. Of the 4 that aren't close to zero, they agree on every sign, and their range is a median 4% of the largest size.", "series_in_HSE06": {"hydrostatic_pressure": {"volume_change_%": [-1.5, 0.0, 1.5], "pressure_GPa": [1.36, 0.0, -1.27], "band_gap_eV": [2.246, 2.271, 2.295], "charge_0": {"change_in_formation_energy_meV": [194, 0, -189], "mean_distance_from_Cd_to_its_3_nearest_P_Å": [2.455, 2.466, 2.477], "mean_distance_from_Te_to_its_3_nearest_Ga_Å": [2.597, 2.609, 2.621]}}, "biaxial_strain_on_(0 0 1)_unless_another_is_named": {"strain_%": [-2.0, -1.0, 0.0, 1.0, 2.0], "stress_GPa": [-3.21, -1.55, 0.0, 1.46, 2.82], "volume_change_per_unit_strain": 1.14, "band_gap_eV": [2.046, 2.16, 2.271, 2.114, 1.959], "charge_0": {"change_in_formation_energy_meV": [289, 145, 0, -147, -295], "mean_distance_from_Cd_to_its_3_nearest_P_Å": [2.449, 2.457, 2.466, 2.475, 2.484], "mean_distance_from_Te_to_its_3_nearest_Ga_Å": [2.591, 2.6, 2.609, 2.618, 2.627]}}, "uniaxial_stress_along_[1 1 0]_unless_another_is_named": {"strain_%": [-1.0, 0.0, 1.0], "stress_GPa": [-1.5, 0.0, 1.44], "volume_change_per_unit_strain": 0.56, "band_gap_eV": [2.175, 2.271, 2.183], "charge_0": {"direction": ["[1 -1 0]", null, "[1 1 0]"], "change_in_formation_energy_meV": [62, 0, -80], "mean_distance_from_Cd_to_its_3_nearest_P_Å": [2.463, 2.466, 2.472], "mean_distance_from_Te_to_its_3_nearest_Ga_Å": [2.606, 2.609, 2.615]}}}, "run_times": ["HSE06 relaxation and search for lower states of the perfect supercell, in the DFT code (256 atoms): 56 s on one H200.", "HSE06 relaxation and search for lower states, in the DFT code (256 atoms): 68 s on one H100.", "HSE06 relaxations and searches for lower states under strain of the perfect supercell, in the DFT code, 3 runs (256 atoms): 96 to 100 s each on one H200.", "HSE06 relaxations and searches for lower states under strain of the perfect supercell, in the DFT code (256 atoms): 179 s on one H100.", "HSE06 relaxations and searches for lower states under strain, in the DFT code (256 atoms): 485 s on one H100.", "DD-r²SCAN relaxation and search for lower states of the perfect supercell, in the DFT code (256 atoms): 72 s on one H100.", "DD-r²SCAN relaxation and search for lower states, in the DFT code (256 atoms): 96 s on one H100.", "r²SCAN relaxation and search for lower states of the perfect supercell, in the DFT code (256 atoms): 176 s on 32 vCPUs (AMD EPYC).", "r²SCAN relaxation and search for lower states, in the DFT code (256 atoms): 313 s on 32 vCPUs (AMD EPYC 9755)."]}